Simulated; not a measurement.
{"material": "P-4m2 Si₃Ge(112) [diamond structure (110)] on Fm-3m PbSe(110)", "family": "junctions of semiconductors and insulators", "design": {"substrate": "PbSe", "film": "Si3Ge", "fit": 1}, "method": "One abrupt interface between two stoichiometric slabs in vacuum, at 0 K, with the film strained to the substrate. Indices are on the axes of each space group's standard setting. Each crystal was relaxed beforehand in r²SCAN+rVV10 in VASP. The learned potential PET-MAD ranked its faces and endings, and with D3 chose the arrangement, and but for magnetic metals and some other magnets set the film's thinning and inner displacements and each slab's far face, which DFT holds as they are. r²SCAN+rVV10 in our DFT code (PAW, 480 eV, dipole correction) relaxed up to 6 Å on each side of the interface, and the same atoms of each slab alone, for up to three pairs of endings. The values are those of the pair with the highest work of separation less the cost of its two cuts, which is the potential's less what the bare slabs gain in DFT. Band edges are those of the unstrained bulk crystals in HSE06, plus any spin–orbit shift, lined up by the atoms' potentials in each slab's middle, and followed to the interface along any field there. The spin–orbit shifts of PbSe are HSE06's own, on that build. They're how far the whole zone's edges move, against the mean potential, when the coupling is turned on. The spin–orbit shifts of Si₃Ge are from r²SCAN in VASP. A bare slab's levels follow its field only until a band edge reaches the Fermi level, but the dipole follows it all the way, as the joined cell's levels do.", "check_against_measurements": {"summary": "The valence offsets were compared with published measurements on 103 pairs, whatever face was measured, and the conduction offsets on 40, many of them derived from measured gaps. They were 0.91 and 0.93 eV off (root mean square). Half of the valence offsets were within 0.38 eV, but 19 missed by over 1 eV, and the worst by 3.9 eV. Sorted afterwards, those with a face that is said to be made neutral by a partly filled plane, or with a warning of a field, did no better than predicting no change, and those with a gap of over 6 eV were about 1.2 eV off. The work and the dipole are unchecked. About a fifth of the library was added after this comparison: most of its magnets, ordered alloys and semimetals, every crystal of over 24 atoms, and those with Pr, Nd or a noble gas.", "properties": {"valence offset": {"bar": "missed, with a mean error in a change of 0.92 eV, against a bar of 0.35 and 1.76 for predicting no change", "least_change_taken_as_resolved": "0.95 eV"}, "conduction offset": {"bar": "missed, with a mean error in a change of 0.70 eV, against a bar of 0.35 and 1.42 for predicting no change", "least_change_taken_as_resolved": "0.95 eV"}}}, "known_limit": "Our DFT code often warns that a k-mesh, which is shifted off Γ, lacks the crystal's symmetry. For 107 bulk crystals with that warning, the HSE06 gaps were within 0.1 eV of VASP's. Its effect on the slabs is untested.", "warnings": ["Si₃Ge is a small ordered cell, which stands for a crystal whose mixed atoms are usually disordered. Its gap and band edges may differ from a random one's by a few tenths of an eV.", "Nothing tests how far the two crystals would react in time, or whether this interface could be grown. Other faces, endings or oxygen contents can give very different values."], "caution": "Some of these results are doubtful; see the notes after them.", "substrate": {"formula": "PbSe", "space_group": "Fm-3m", "lattice_lengths_A": [6.145, 6.145, 6.145], "face": "(110)", "cells_in_the_ending": 1, "outer_planes_before_relaxing": "PbSe, PbSe at 2.2 Å", "on_the_relaxed_bare_face": "each element's outermost atom lies at a depth of 0.0 Å for Se and 0.0 Å for Pb", "hse06_gap_eV": 0.15, "r2scan_rvv10_gap_without_spin_orbit_coupling_eV": 0.57, "spin_orbit_coupling_included": true, "bare_ionisation_energy_eV": 4.63, "bare_electron_affinity_eV": 4.48}, "film": {"formula": "Si3Ge", "space_group": "P-4m2", "lattice_lengths_A": [3.868, 3.868, 5.496], "face": "(112)", "cells_in_the_ending": 1, "outer_planes_before_relaxing": "Si₃Ge, Si₃Ge at 2.0 Å", "on_the_relaxed_bare_face": "each element's outermost atom lies at a depth of 0.0 Å for Ge and 0.2 Å for Si", "note": "The lattice lengths are the unstrained crystal's, and the bare levels the strained film's.", "hse06_gap_eV": 0.82, "r2scan_rvv10_gap_without_spin_orbit_coupling_eV": 0.47, "spin_orbit_coupling_included": true, "bare_ionisation_energy_eV": null, "bare_electron_affinity_eV": null}, "fit": "2 cells of Si₃Ge(112) on 3 of PbSe(110), with [11-1] along [1-1-2], in 80.1 Å² and 170 atoms; the film is strained by −2.7% and −2.9% in the plane and +1.9% along its normal", "values": {"valence_offset_eV": 0.24, "conduction_offset_eV": 0.91, "work_of_separation_J_per_m2": 1.17, "shortest_distance_across_A": 2.29, "interface_dipole_eV": 0.74, "alignment": "a broken gap (type III), with the lower conduction edge in PbSe and the higher valence edge in Si₃Ge"}, "standard_errors": {}, "definitions": {"valence_offset_eV": "The film's valence edge less the substrate's.", "conduction_offset_eV": "The film's conduction edge less the substrate's.", "work_of_separation_J_per_m2": "The energy to part the interface into two relaxed slabs, with the film still strained.", "shortest_distance_across_A": "The shortest distance between an atom of the substrate and one of the film.", "interface_dipole_eV": "How far joining raises the film's levels against the substrate's, from where a common vacuum level puts them."}, "search": ["the learned potential PET-MAD, with D3's dispersion, relaxed 32 placings, and has a work of separation of 1.15 J/m² for this one", "PbSe ends, before relaxing and in one cell of its face, in PbSe, PbSe at 2.2 Å", "Si₃Ge ends, before relaxing and in one cell of its face, in Si₃Ge, Si₃Ge at 2.0 Å", "Si₃Ge's indices are on its ordered cell's axes, and its (112) is the (110) face of its parent diamond structure", "the far face of Si₃Ge, away from the interface, is capped with hydrogen, which the count of atoms includes"], "other_endings": [], "bonding": "shortest distance across 2.29 Å (Si–Se, the film's atom first); contacts within 1.17 times their covalent radii and 0.7 Å of both atoms' shortest: Si–Se 3.7 per nm² at 2.29–2.35 Å, Si–Pb 3.7 per nm² at 2.77–2.89 Å, Ge–Pb 2.5 per nm² at 2.98–3.05 Å", "structure": {"cell_A": [[4.345, 6.145, 0.0], [-8.69, 6.145, 0.0], [0.0, 0.0, 60.48]], "symbols": "Pb Se Pb Se Pb Se Pb Se Pb Se Pb Se Pb Se Pb Se Pb Se Pb Se Pb Se Pb Se Pb Se Pb Se Pb Se Pb Se Pb Se Pb Se Pb Se Pb Se Pb Se Pb Se Pb Se Pb Se Pb Se Pb Se Pb Se Pb Se Pb Se Pb Se Pb Se Pb Se Pb Se Si Ge Si Si Si Ge Si Si Si Ge Si Si Si Ge Si Si Si Ge Si Si Si Ge Si Si Si Ge Si Si Si Ge Si Si Si Ge Si Si Si Ge Si Si Si Ge Si Si Si Ge Si Si H H H H Si Ge Si Si Si Ge Si Si Si Ge Si Si Si Ge Si Si Si Ge Si Si Si Ge Si Si Si Ge Si Si Si Ge Si Si Si Ge Si Si Si Ge Si Si Si Ge Si Si Si Ge Si Si H H H H", "substrate_atoms": 66, "positions_from_the_learned_potential_A": [[-4.34, 6.34, 6.78], [-4.35, 9.13, 6.75], [-2.18, 9.23, 8.69], [-2.17, 6.14, 8.71], [-4.34, 6.17, 11.1], [-4.34, 9.18, 11.1], [-2.17, 9.22, 13.18], [-2.17, 6.14, 13.18], [-4.35, 6.14, 15.35], [-4.35, 9.22, 15.35], [-2.17, 9.22, 17.52], [-2.17, 6.14, 17.52], [-4.35, 6.14, 19.7], [-4.35, 9.22, 19.7], [-2.17, 9.22, 21.87], [-2.17, 6.14, 21.87], [-4.23, 6.21, 24.1], [-4.33, 9.21, 24.0], [-2.18, 9.21, 26.12], [-2.23, 6.13, 26.3], [-4.48, 6.53, 28.64], [-4.24, 9.76, 28.66], [0.0, 0.2, 6.78], [-0.0, 2.99, 6.75], [2.17, 3.08, 8.69], [-6.52, 6.14, 8.71], [0.0, 0.03, 11.1], [0.0, 3.04, 11.1], [2.17, 3.07, 13.18], [-6.52, 6.14, 13.18], [0.0, 0.0, 15.35], [0.0, 3.07, 15.35], [2.17, 3.07, 17.52], [-6.52, 6.14, 17.52], [0.0, 0.0, 19.7], [0.0, 3.07, 19.7], [2.17, 3.07, 21.87], [-6.52, 6.14, 21.87], [4.33, 6.15, 24.02], [-0.09, 3.07, 24.22], [2.22, 3.34, 26.66], [-6.5, 6.02, 25.94], [-8.34, 6.46, 28.03], [0.4, 3.78, 28.87], [0.0, 6.34, 6.78], [-0.0, 9.13, 6.75], [-2.18, 3.08, 8.69], [2.17, 6.14, 8.71], [0.0, 6.17, 11.1], [0.0, 9.18, 11.1], [-2.17, 3.07, 13.18], [2.17, 6.14, 13.18], [0.0, 6.14, 15.35], [-4.35, 3.07, 15.35], [-2.17, 3.07, 17.52], [2.17, 6.14, 17.52], [0.0, 6.14, 19.7], [-4.35, 3.07, 19.7], [-2.17, 3.07, 21.87], [2.17, 6.14, 21.87], [-0.01, 6.09, 24.18], [-4.29, 3.05, 24.21], [-2.21, 3.27, 26.27], [2.25, 6.1, 26.12], [1.68, 7.49, 29.17], [-5.11, 3.77, 28.7], [0.52, 6.14, 52.55], [2.72, 6.94, 52.54], [0.53, 3.84, 52.52], [-1.67, 3.14, 52.51], [1.59, 3.08, 50.58], [-0.54, 6.92, 50.57], [-2.72, 3.85, 50.55], [3.77, 6.2, 50.55], [-1.67, 3.08, 48.61], [0.54, 3.86, 48.6], [2.71, 6.92, 48.59], [0.52, 6.2, 48.57], [3.76, 6.15, 46.64], [-2.72, 3.85, 46.63], [-0.56, 6.91, 46.62], [1.59, 3.12, 46.6], [0.5, 6.16, 44.67], [2.72, 6.93, 44.65], [0.54, 3.85, 44.64], [-1.66, 3.13, 44.63], [1.6, 3.09, 42.69], [-0.54, 6.94, 42.68], [-2.72, 3.86, 42.67], [3.77, 6.21, 42.65], [-1.66, 3.1, 40.72], [0.55, 3.87, 40.7], [2.72, 6.94, 40.69], [0.52, 6.22, 40.68], [3.78, 6.18, 38.74], [-2.7, 3.88, 38.73], [-0.54, 6.94, 38.72], [1.61, 3.15, 38.7], [0.53, 6.19, 36.77], [2.74, 6.96, 36.75], [0.56, 3.88, 36.74], [-1.64, 3.16, 36.73], [1.61, 3.12, 34.79], [-0.54, 6.96, 34.79], [-2.74, 3.92, 34.82], [3.84, 6.18, 34.8], [-1.65, 3.12, 32.96], [0.56, 3.89, 32.81], [2.74, 6.97, 32.94], [0.54, 6.24, 32.81], [3.69, 6.36, 30.92], [-2.54, 3.68, 30.88], [-0.47, 6.96, 30.84], [1.52, 3.11, 30.75], [-0.24, 6.68, 53.71], [3.52, 6.41, 53.73], [1.26, 3.29, 53.7], [-2.41, 3.68, 53.69], [-3.82, 9.21, 52.55], [-1.63, 10.02, 52.54], [-3.81, 6.91, 52.52], [-6.01, 6.21, 52.51], [-2.76, 6.16, 50.58], [-4.88, 10.0, 50.57], [-7.07, 6.92, 50.55], [-0.57, 9.28, 50.55], [-6.02, 6.15, 48.61], [-3.81, 6.93, 48.6], [-1.63, 9.99, 48.59], [-3.83, 9.27, 48.57], [-0.59, 9.22, 46.64], [-7.07, 6.92, 46.63], [-4.9, 9.99, 46.62], [-2.75, 6.2, 46.6], [-3.84, 9.23, 44.67], [-1.63, 10.0, 44.65], [-3.81, 6.92, 44.64], [-6.01, 6.2, 44.63], [-2.75, 6.17, 42.69], [-4.88, 10.01, 42.68], [-7.06, 6.93, 42.67], [-0.57, 9.28, 42.65], [-6.0, 6.17, 40.72], [-3.79, 6.95, 40.7], [-1.63, 10.01, 40.69], [-3.82, 9.29, 40.68], [-0.57, 9.25, 38.74], [-7.05, 6.95, 38.73], [-4.88, 10.02, 38.72], [-2.73, 6.22, 38.7], [-3.82, 9.26, 36.77], [-1.61, 10.03, 36.75], [-3.79, 6.95, 36.74], [-5.99, 6.23, 36.73], [-2.77, 6.22, 34.77], [-4.84, 9.98, 34.74], [-7.02, 6.95, 34.76], [-0.59, 9.32, 34.71], [-6.01, 6.23, 32.76], [-3.73, 6.89, 32.68], [-1.68, 10.08, 32.75], [-3.84, 9.27, 32.65], [-0.48, 9.27, 30.91], [-6.97, 6.91, 30.68], [-5.05, 10.19, 30.81], [-2.62, 6.06, 30.69], [-4.59, 9.75, 53.71], [-0.83, 9.49, 53.73], [-3.09, 6.36, 53.7], [-6.76, 6.75, 53.69]], "relaxed_positions_A": [[-4.34, 6.34, 6.78], [-4.35, 9.13, 6.75], [-2.18, 9.23, 8.69], [-2.17, 6.14, 8.71], [-4.34, 6.17, 11.1], [-4.34, 9.18, 11.1], [-2.17, 9.22, 13.18], [-2.17, 6.14, 13.18], [-4.35, 6.14, 15.35], [-4.35, 9.22, 15.35], [-2.17, 9.22, 17.52], [-2.17, 6.14, 17.52], [-4.35, 6.14, 19.7], [-4.35, 9.22, 19.7], [-2.17, 9.22, 21.87], [-2.17, 6.14, 21.87], [-4.24, 6.26, 24.05], [-4.4, 9.28, 24.04], [-2.22, 9.27, 26.05], [-2.2, 6.22, 26.24], [-4.57, 6.54, 28.54], [-4.25, 9.7, 28.55], [0.0, 0.2, 6.78], [-0.0, 2.99, 6.75], [2.17, 3.08, 8.69], [-6.52, 6.14, 8.71], [0.0, 0.03, 11.1], [0.0, 3.04, 11.1], [2.17, 3.07, 13.18], [-6.52, 6.14, 13.18], [0.0, 0.0, 15.35], [0.0, 3.07, 15.35], [2.17, 3.07, 17.52], [-6.52, 6.14, 17.52], [0.0, 0.0, 19.7], [0.0, 3.07, 19.7], [2.17, 3.07, 21.87], [-6.52, 6.14, 21.87], [4.33, 6.21, 24.01], [-0.08, 3.13, 24.21], [2.15, 3.41, 26.63], [-6.48, 6.12, 25.9], [-8.35, 6.46, 27.98], [0.34, 3.7, 28.94], [0.0, 6.34, 6.78], [-0.0, 9.13, 6.75], [-2.18, 3.08, 8.69], [2.17, 6.14, 8.71], [0.0, 6.17, 11.1], [0.0, 9.18, 11.1], [-2.17, 3.07, 13.18], [2.17, 6.14, 13.18], [0.0, 6.14, 15.35], [-4.35, 3.07, 15.35], [-2.17, 3.07, 17.52], [2.17, 6.14, 17.52], [0.0, 6.14, 19.7], [-4.35, 3.07, 19.7], [-2.17, 3.07, 21.87], [2.17, 6.14, 21.87], [-0.02, 6.16, 24.16], [-4.29, 3.1, 24.15], [-2.22, 3.36, 26.2], [2.14, 6.28, 26.33], [1.7, 7.43, 29.26], [-5.06, 3.69, 28.6], [0.61, 6.06, 52.5], [2.8, 6.86, 52.49], [0.62, 3.75, 52.47], [-1.58, 3.06, 52.47], [1.68, 3.0, 50.53], [-0.45, 6.84, 50.53], [-2.64, 3.76, 50.51], [3.86, 6.12, 50.5], [-1.59, 2.99, 48.57], [0.62, 3.77, 48.55], [2.8, 6.83, 48.54], [0.6, 6.12, 48.52], [3.85, 6.07, 46.6], [-2.63, 3.77, 46.58], [-0.47, 6.83, 46.57], [1.68, 3.04, 46.56], [0.59, 6.07, 44.62], [2.8, 6.85, 44.61], [0.62, 3.77, 44.6], [-1.57, 3.05, 44.58], [1.68, 3.01, 42.65], [-0.45, 6.86, 42.63], [-2.63, 3.77, 42.62], [3.86, 6.13, 42.61], [-1.57, 3.02, 40.67], [0.64, 3.79, 40.66], [2.81, 6.85, 40.65], [0.61, 6.13, 40.63], [3.87, 6.1, 38.7], [-2.61, 3.8, 38.68], [-0.45, 6.86, 38.67], [1.7, 3.07, 38.66], [0.61, 6.1, 36.72], [2.82, 6.88, 36.71], [0.64, 3.79, 36.7], [-1.55, 3.08, 36.68], [1.72, 3.04, 34.75], [-0.46, 6.88, 34.76], [-2.66, 3.83, 34.77], [3.91, 6.11, 34.74], [-1.54, 3.04, 32.89], [0.66, 3.81, 32.78], [2.8, 6.88, 32.86], [0.6, 6.16, 32.76], [3.79, 6.24, 30.86], [-2.56, 3.76, 30.9], [-0.51, 6.88, 30.83], [1.59, 3.0, 30.73], [-0.15, 6.6, 53.67], [3.6, 6.33, 53.69], [1.34, 3.21, 53.66], [-2.32, 3.59, 53.65], [-3.74, 9.13, 52.5], [-1.54, 9.93, 52.49], [-3.73, 6.83, 52.47], [-5.93, 6.13, 52.47], [-2.67, 6.07, 50.53], [-4.79, 9.91, 50.53], [-6.98, 6.84, 50.51], [-0.49, 9.19, 50.5], [-5.93, 6.07, 48.57], [-3.72, 6.85, 48.55], [-1.55, 9.91, 48.54], [-3.74, 9.19, 48.52], [-0.5, 9.14, 46.6], [-6.98, 6.84, 46.58], [-4.81, 9.9, 46.57], [-2.67, 6.11, 46.56], [-3.75, 9.15, 44.62], [-1.54, 9.92, 44.61], [-3.72, 6.84, 44.6], [-5.92, 6.12, 44.58], [-2.66, 6.08, 42.65], [-4.8, 9.93, 42.63], [-6.98, 6.85, 42.62], [-0.48, 9.2, 42.61], [-5.92, 6.09, 40.67], [-3.7, 6.86, 40.66], [-1.54, 9.93, 40.65], [-3.74, 9.21, 40.63], [-0.48, 9.17, 38.7], [-6.96, 6.87, 38.68], [-4.79, 9.93, 38.67], [-2.65, 6.14, 38.66], [-3.73, 9.18, 36.72], [-1.52, 9.95, 36.71], [-3.7, 6.87, 36.7], [-5.9, 6.15, 36.68], [-2.68, 6.14, 34.72], [-4.74, 9.9, 34.68], [-6.94, 6.88, 34.72], [-0.5, 9.22, 34.68], [-5.93, 6.15, 32.72], [-3.66, 6.81, 32.66], [-1.58, 9.99, 32.71], [-3.76, 9.18, 32.59], [-0.46, 9.19, 30.78], [-6.88, 6.8, 30.63], [-4.98, 10.09, 30.75], [-2.67, 6.09, 30.56], [-4.5, 9.67, 53.67], [-0.74, 9.4, 53.69], [-3.0, 6.28, 53.66], [-6.67, 6.66, 53.65]], "largest_force_eV_per_A": 0.035}, "notes_on_the_results": {"warnings": ["Spin–orbit coupling may close or invert PbSe's gap, so its edges may be out by a few tenths of an eV.", "Alone, the slab of Si₃Ge has states deep in its gap, as a face that isn't fully reconstructed does. Its bare levels, the dipole and the work may therefore be far from a real surface's, and so may the line-up where the crystals hardly bond.", "The gap is broken only by edges that were corrected afterwards, with no charge allowed to follow.", "The joined cell has rearranged, moving an atom of Pb in PbSe by 2.3 Å, and another search could end elsewhere.", "The comparison with measurements had no search of the whole zone, and took every spin–orbit shift from r²SCAN, so it doesn't test how the edges of PbSe are found here."], "why_null": "Values of bare_ionisation_energy_eV and bare_electron_affinity_eV that aren't known to be sound are left out."}, "run_times": ["structure search with the learned potential PET-MAD and D3 (170 atoms): 491 s on 16 vCPUs (AMD EPYC).", "r²SCAN+rVV10 potentials and edges of a bulk crystal in our DFT code, 2 runs (2 to 4 atoms): 4 s each on 16 vCPUs (AMD EPYC).", "HSE06 band edges of a bulk crystal in our DFT code, 2 runs (2 to 4 atoms): 6 to 7 s each on 16 vCPUs (AMD EPYC).", "r²SCAN+rVV10 relaxation of a slab in our DFT code, 3 runs (66 to 170 atoms): 30 to 556 s each on 16 vCPUs (AMD EPYC).", "r²SCAN+rVV10 single point of a slab in our DFT code, 3 runs (66 to 170 atoms): 48 to 237 s each on 16 vCPUs (AMD EPYC).", "HSE06 band edges of PbSe, at listed points and over the zone, in our DFT code (2 atoms): 9 s on 16 vCPUs (Intel Xeon).", "HSE06 band edges of PbSe over the zone, without and with spin–orbit coupling, each started from r²SCAN, in our DFT code (2 atoms): 41 s on 16 vCPUs (Intel Xeon).", "HSE06 band edges of Si₃Ge, at listed points and over the zone, in our DFT code (4 atoms): 11 s on 16 vCPUs (AMD EPYC)."]}